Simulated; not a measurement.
{"formula": "Ba3YPd2O9", "space_group": "P6_3/mmc", "property": "a calculation that gave no result", "of": {"calculation": "the phonons' Boltzmann equation", "settings": {"functional": "r2SCAN", "temperature": 300, "grain": 100}}, "method": {"name": "the phonons' Boltzmann equation, for the crystal as relaxed in r²SCAN", "program": "dft"}, "notes": ["The remaining notes are on the crystal's structure and ground state.", "Without a U, r²SCAN can turn an insulating oxide or halide with moments into a metal.", "r²SCAN can give a metal moments that are too large, or that the real one lacks, and can choose the wrong order."], "caution": "The crystal's structure or ground state is in some doubt; see the notes after the results.", "structure": {"cell": {"a": 5.876, "c": 14.743}, "sites": [["Ba", "2b", 0, 0, 0.25], ["Ba", "4f", "1/3", "2/3", 0.0914], ["Y", "2a", 0, 0, 0], ["Pd", "4f", "1/3", "2/3", 0.6598], ["O", "6h", 0.5166, 0.0332, 0.25], ["O", "12k", 0.1747, 0.3494, 0.5859]], "relaxed_in": "r²SCAN", "starting_structure": "a guess, made by putting other elements into another crystal's structure, and relaxing or resizing it with learned potentials"}, "ground_state": {"method": "r²SCAN", "program": "dft", "energy_above_hull_meV_per_atom": 1, "magnetic_order": "ferromagnetic", "kind_of_order_is_decided_in_this_method": false}, "notes_on_the_results": {"notes": ["The conductivity isn't settled, since in 2 of the first 2 pairs of displaced supercells the electrons settled with other magnetic moments than the crystal's at rest. The supercells have other k-points and another smearing than the ground state, which can change a metal's moments too.", "The remaining notes are on the crystal's structure and ground state.", "The magnetic order is undecided, since a rougher run with opposed spins, which are slight within the atomic spheres, ended near or below parallel spins and wasn't followed up.", "The Pd ions lie on a symmetry axis and, by a rough count from the net moment, may have their d level partly filled. Uniform strains that split it led to no clearly lower state, but no run started from a Jahn–Teller distortion that alternates from ion to ion. So r²SCAN could have missed a gap that needs such a distortion, or an order of the orbitals or charges.", "The ground state's Fermi level lies about 0.2 eV below a gap of about 2.0 eV, with 2 holes between them for every 30 atoms."]}, "run_times": {"this_calculation": ["Drawing of randomly displaced supercells: 2 s on 4 vCPUs (AMD EPYC).", "r²SCAN single point, 4 runs (spin-polarised): from 2.2 min (90 atoms, 18 k-points) to 4.1 min (150 atoms, 10 k-points) on 16 vCPUs (AMD EPYC), summing to 13 min.", "Together these used 3.4 vCPU-hours."]}}